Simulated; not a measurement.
{"material": "I4/mcm CuAl₂(110) on P-3m1 SbTe(0001)", "family": "metals on semiconductors and insulators", "design": {"substrate": "SbTe", "film": "CuAl2", "fit": 1}, "method": "Our DFT code. r²SCAN+rVV10 with PAW at 480 eV and a dipole correction, on two stoichiometric slabs that meet at one interface, in vacuum. A metal's slab is about 12 Å thick, and another's about 18 to 22 Å, or less in the densest crystals. The learned potential PET-MAD, with D3, thins the strained film, relaxes each slab's far face, and searches the placings of a few stored endings. It moves a magnetic metal, and some other magnets, only as a whole, and those thin as a usual metal does. For up to three pairs of endings, DFT then relaxes up to 6 Å on each side of the interface, with the rest of the film rigid, and the same atoms of each slab alone. The values are those of the pair with the highest work of separation less the cost of its two cuts, which is the potential's less what the bare slabs gain in DFT. Band edges are the unstrained bulk crystals' in HSE06, plus spin–orbit shifts from r²SCAN in VASP where an element is as heavy as Cu (in a magnet, only with Se, Br, Te or I). They are lined up by the atoms' potentials in each slab's middle, and followed to the interface along any field there. Where a metal's carriers enter r²SCAN's own bands, they are read just behind the relaxed atoms. The crystals were relaxed once beforehand in VASP's r²SCAN+rVV10, and PET-MAD ranked their faces.", "check_against_measurements": {"summary": "The barriers were compared with published measurements on 249 pairs, whatever face was measured and with a pair's two barriers related by its measured gap, and were 0.45 eV off for electrons and 0.53 for holes (root mean square), with the largest misses on wide gaps. Their differences between two substrates under one metal beat predicting none, though for electrons only narrowly without the gaps of over 5 eV, but those between two metals on one substrate didn't: they were 0.44 eV off against 0.38, though 70% of those measured at 0.2 eV or more had the right sign. The works were compared with those of 62 pairs, mostly from liquid drops on ceramics or glass and then raised by 28% (the median by which the solid metals' calculated surface energies exceed their liquids' measured surface tensions), and were 0.76 J/m² too high on average, most of all on nitrides, SiC and diamond, and their differences were worse than predicting none (1.04 against 0.54 J/m²). The dipole is unchecked. Where two metals' barriers were calculated to differ by 0.65 eV or more, the measured difference was typically a third of that, so a ranking of metals is the calculation's, and may not hold in real contacts. The 25 electron barriers that were calculated at 0.6 eV or less, with 1.5 eV or more for holes, were 0.5 eV too low on average. About a fifth of the library was added after this comparison: most of its magnets, ordered alloys and semimetals, every crystal of over 24 atoms, and those with Pr, Nd or a noble gas. Eleven electron barriers with those metals, seven of them Cr's, were then 0.77 eV off, or 0.43 without Cr on BN, which was 2.2 eV too low. Three more were stopped unfinished.", "properties": {"electron barrier": {"bar": "missed, with an error in a change of substrate of 0.63 eV, against a bar of 0.40 and 1.31 for predicting no change", "least_change_taken_as_resolved": "0.65 eV"}, "hole barrier": {"bar": "missed, with an error in a change of substrate of 0.80 eV, against a bar of 0.40 and 1.71 for predicting no change", "least_change_taken_as_resolved": "0.8 eV"}}, "failed": {"a barrier's change between two metals on one substrate": "an error of 0.44 eV, against a bar of 0.40 and 0.38 for predicting no change", "work of separation": "an error in a change of 1.04 J/m², against a bar of 0.45 and 0.54 for predicting no change"}}, "known_limit": "Against measurements of liquid metals on crystals with a gap, this method's works of separation did worse than predicting no change. They are those of ideal, clean faces, and can be many times the measured ones, above all on diamond, SiC and nitrides.", "no_result": "The band edges of bulk SbTe couldn't be calculated, so no DFT was run on the interface. The electrons did not reach self-consistency.", "run_times": ["structure search with the learned potential PET-MAD and D3 (102 atoms): 157 s on 16 vCPUs (AMD EPYC).", "r²SCAN+rVV10 potentials and edges of a bulk crystal in our DFT code (12 atoms): 6 s on 16 vCPUs (AMD EPYC).", "HSE06 band edges of a bulk crystal in our DFT code (12 atoms): 38 s on 16 vCPUs (AMD EPYC).", "a step, with no result: 763 s on 16 vCPUs (AMD EPYC)."]}